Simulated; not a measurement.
{"reaction": "Ru(Me-amd)2(CO)2 + SiH2Cl2 → RuH(Me-amd)(CO)2 + SiHCl2N(C(CH3)(NCH3))(CH3)", "what": "Exchange of ligands in the gas: Me-amd on Ru changes places with H on the Si of SiH2Cl2.", "abbreviations": {"Me-amd": "N,N'-dimethylacetamidinate, C4H9N2"}, "about": "One reaction of two uncharged molecules in the gas. The first is a precursor for atomic layer or chemical vapour deposition, a fragment of one or the product of its earlier exchanges, and the other a co-reactant, etchant, by-product or radical that it may meet. Such reactions run where doses overlap, and are only analogues of those on a surface. The reaction was listed by rule, so the same pair may react faster in another way, and its molecules may never have been made. Each is taken as a monomer, though some, such as BH3 and many of Al's, dimerise. Formulas show which atoms are joined, and no multiple bonds.", "method": {"program": "PySCF 2.15.1, in Gaussian basis sets with density fitting. Elements beyond Kr have scalar-relativistic core potentials, and lighter ones no relativity.", "search": "The learned potential OrbMol-v2 searched each molecule's shapes, conformers and spins. It sought the path from random guesses with the bonds half made, and by drawing the free molecules together, and followed each saddle down on both sides. Isomers of one complex are taken to interconvert freely.", "structures": "The lowest few forms of each molecule and the lowest path's saddles were relaxed in ωB97X-D3(BJ), in def2-TZVP with def2-SVP on C and H. So were that path's intermediates, and the reactants' complex and the deepest one where the potential binds them by over 34 kJ/mol, in one whole spin. That functional also gave the harmonic vibrations (by finite differences), the dipoles, the Mayer bond orders and the Hirshfeld charges, whose free atoms are spherical, spin-restricted Hartree–Fock ones. A structure that is marked as repeated is ωB97X-V's instead, as are its vibrations.", "energies": "Single points on those structures in def2-TZVPD, with no counterpoise correction. ωB97M-V is the main method, and each molecule has the spin that is lowest in it. Open shells are unrestricted, and so is a singlet saddle, pair's complex or molecule with a partly filled d shell, where ωB97X-D3(BJ) finds that lower. Those states were tested for stability only in that functional, from which the others start. The d⁰ molecules of Cr, Ru and Os were tested too, unless a doubt says otherwise, but are taken as open shells only where all four functionals prefer that by 8 kJ/mol or more, since exact exchange favours it. Other singlet molecules are restricted and untested. r²SCAN has no exact exchange, and usually puts barriers too low. Spin–orbit coupling is left out, but for the levels of free O, OH and halogen atoms, which are from separate first-order PBE0 runs in our DFT code.", "thermal_terms": "Ideal gases at 1 bar, of rigid rotors with unscaled harmonic vibrations, each in one conformer. The entropy of modes under about 100 cm⁻¹ is damped by Grimme's formula. All the methods share these terms.", "rates": "Transition-state theory from the free reactants over each saddle, with Eckart's tunnelling. That is in series with their meeting, as hard spheres 5 Å across, and with the products' parting, by detailed balance with such a meeting (or for a single product, with its falling apart at kT/h). They're forward rates, in the limit of high pressure, with any complex in a steady state. An error of 10 kJ/mol changes one eightfold at 300 °C. The shared entropies' error can be tenfold too, and isn't in the spread."}, "known_errors": ["Against measurements on small molecules, ωB97M-V missed three of our five marks. Its reaction enthalpies are off by 7 kJ/mol on average (8%) in 27 cases with no transition metal, which passed, and by 20 (24%) in 14 with one, which missed. Its 16 rates of abstraction are off threefold on average, which passed. Its 12 other rates are off twentyfold, and their changes between like cases by 106%, which missed. The worst are its only two of transition metals: Ti(NMe2)4 with NH3 is ten million times too slow, for no known reason, and Fe(CO)4 with H2, which changes spin, 20,000 times too fast. Its 20 activation energies are off by 7 kJ/mol (42%), which missed. In that order CCSD(T), which lacks that Ti case, is off by 6%, 16%, elevenfold, eightfold and 21%. Four more cases have no calculated rate. Nearly all the rates are of silanes and germanes, and none is of Mo, W, Ru, Rh or Ir, nor of an exchange between centres, a silylation, an addition to an oxo or a transfer of O.", "In 47 random cases with a rate, most of them small, a separate search from other random starts gave one over ten times higher in 1 (2%), by 300,000 times, and over ten times lower in 2.", "DFT refines only the potential's lowest saddle for a stage, unless that fails. "], "molecules": {"Ru(Me-amd)2(CO)2": {"spin": "singlet", "reacting_bonds": ["Ru–N 2.09 Å, order 0.52; summed over that group's 2 donor atoms, 1.02"], "charges_e": ["Ru +0.42"], "dipole_D": 4.55, "symmetry_number": 2}, "SiH2Cl2": {"spin": "singlet", "reacting_bonds": ["Si–H 1.47 Å, order 0.94"], "charges_e": ["Si +0.35"], "dipole_D": 1.23, "symmetry_number": 2}, "RuH(Me-amd)(CO)2": {"repeated": "So it was repeated in ωB97X-V, which gave any structure and vibrations here. ", "spin": "singlet", "reacting_bonds": ["Ru–H 1.54 Å, order 0.95"], "charges_e": ["Ru +0.34"], "dipole_D": 4.01, "symmetry_number": 1}, "SiHCl2N(C(CH3)(NCH3))(CH3)": {"spin": "singlet", "reacting_bonds": ["Si–N 1.79 Å, order 0.91; summed over that group's 2 donor atoms, 1.50"], "charges_e": ["Si +0.34"], "dipole_D": 7.15, "symmetry_number": 1}}, "reaction_enthalpy_at_298_K_kJ_mol": {"ωB97M-V": -23.6, "PW6B95-D3(BJ)": -25.7, "PBE0-D3(BJ)": -27.0, "r²SCAN-D4": -19.4, "range": "7.6 kJ/mol, 32% of their mean size", "signs": "agree"}, "of_which_zero_point_kJ_mol": 1.3, "reaction_entropy_at_298_K_J_mol_K": 21.0, "ωB97M-V_reaction_free_energy_at_1_bar_kJ_mol": {"100 °C": -32.2, "200 °C": -35.5, "300 °C": -38.9, "400 °C": -42.6}, "paths": [{"whole_spin": "singlet", "tries": 232, "path": "The lowest that one search found. A lower one may exist.", "another_search": "Those tries were in two searches, of which the other gave a path that DFT didn't confirm whole.", "stages": [{"saddle_between": "the reactants' complex and an intermediate with both the old and the new bonds, by descents on the potential, whose saddle is like this one", "imaginary_mode_cm-1": "126i", "enthalpy_over_the_free_reactants_at_298_K_kJ_mol": {"ωB97M-V": 26.3, "PW6B95-D3(BJ)": 27.0, "PBE0-D3(BJ)": 25.6, "r²SCAN-D4": 29.5, "range": "3.9 kJ/mol, 14% of their mean size", "signs": "agree"}, "of_which_zero_point_kJ_mol": 8.9, "entropy_at_298_K_J_mol_K": -209.4, "parting": ["Ru–N 2.08 Å, order 0.44; summed over that group's 2 donor atoms, 0.62", "Si–H 1.47 Å, order 0.86"], "forming": ["Ru–H 2.52 Å, order 0.10", "Si–N 1.96 Å, order 0.61"], "charge_on_the_first_reactants_atoms_e": 0.38, "structure_Å": "Ru 0.00 0.00 0.00; C -0.08 2.33 3.12; H 0.97 2.14 3.40; H -0.11 3.25 2.53; H -0.67 2.51 4.04; N -0.63 1.25 2.30; C -0.45 -0.03 2.77; C -0.54 -0.39 4.23; H -0.64 0.51 4.85; H 0.33 -0.97 4.56; H -1.44 -1.01 4.38; N -0.21 -0.92 1.85; C -0.14 -2.34 2.16; H -0.23 -2.91 1.22; H 0.83 -2.60 2.61; H -0.94 -2.66 2.84; C -2.81 -1.63 -0.78; H -3.67 -1.07 -0.39; H -3.13 -2.17 -1.69; H -2.53 -2.39 -0.04; N -1.67 -0.78 -1.04; C -1.70 0.26 -1.87; C -2.84 0.60 -2.78; H -3.56 1.22 -2.22; H -2.49 1.16 -3.65; H -3.35 -0.31 -3.11; N -0.59 0.97 -1.71; C -0.35 2.28 -2.28; H -0.70 2.35 -3.32; H -0.83 3.08 -1.70; H 0.74 2.47 -2.29; C 1.49 1.02 0.58; O 2.39 1.65 0.89; C 1.05 -1.17 -0.89; O 1.71 -1.92 -1.45; Cl -3.33 1.81 3.36; Si -2.37 1.68 1.50; H -2.31 0.32 0.94; H -1.75 2.94 1.04; Cl -4.17 2.08 0.29"}, {"saddle_between": "an intermediate with both the old and the new bonds and the products' complex, by descents on the potential, whose saddle is like this one", "imaginary_mode_cm-1": "130i", "enthalpy_over_the_free_reactants_at_298_K_kJ_mol": {"ωB97M-V": -22.3, "PW6B95-D3(BJ)": -21.4, "PBE0-D3(BJ)": -20.2, "r²SCAN-D4": -10.6, "range": "11.7 kJ/mol, 63% of their mean size", "signs": "agree"}, "of_which_zero_point_kJ_mol": 11.0, "entropy_at_298_K_J_mol_K": -222.9, "parting": ["Ru–N 2.19 Å, order 0.23", "Si–H 1.72 Å, order 0.42"], "forming": ["Ru–H 1.67 Å, order 0.53", "Si–N 1.87 Å, order 0.75; summed over that group's 2 donor atoms, 0.96"], "other_bonds_between_the_two": ["Ru–Si 2.83 Å, order 0.29"], "charge_on_the_first_reactants_atoms_e": 0.28, "structure_Å": "Ru 0.00 0.00 0.00; C 2.88 0.83 -1.67; H 2.84 0.49 -2.72; H 2.57 1.88 -1.66; H 3.92 0.78 -1.32; N 1.99 0.06 -0.82; C 2.37 -1.03 -0.17; C 3.72 -1.68 -0.32; H 3.77 -2.64 0.21; H 3.93 -1.86 -1.39; H 4.50 -1.02 0.07; N 1.38 -1.45 0.61; C 1.30 -2.67 1.35; H 0.68 -3.43 0.83; H 0.83 -2.49 2.33; H 2.29 -3.12 1.54; C -4.14 -0.57 -1.38; H -4.50 -1.15 -0.52; H -4.48 0.47 -1.26; H -4.57 -0.96 -2.31; N -2.69 -0.57 -1.43; C -1.93 -1.64 -1.58; C -2.49 -3.00 -1.83; H -2.72 -3.09 -2.90; H -3.43 -3.15 -1.27; H -1.78 -3.79 -1.55; N -0.64 -1.33 -1.62; C 0.31 -2.25 -2.23; H -0.10 -2.67 -3.16; H 0.61 -3.07 -1.56; H 1.21 -1.68 -2.50; C -1.47 -0.43 1.07; O -2.33 -0.71 1.78; C 0.61 1.25 1.24; O 1.01 2.03 1.97; Cl -2.30 0.09 -4.11; Si -1.64 0.79 -2.17; H -2.54 1.95 -1.95; H -0.92 1.23 -0.67; Cl 0.08 1.66 -3.02"}], "lowest_complexes_found": [{"what": "the products' complex", "enthalpy_over_the_free_reactants_at_298_K_kJ_mol": {"ωB97M-V": -112.4, "PW6B95-D3(BJ)": -100.0, "PBE0-D3(BJ)": -99.4, "r²SCAN-D4": -88.3, "range": "24.1 kJ/mol, 24% of their mean size", "signs": "agree"}, "entropy_at_298_K_J_mol_K": -234.8, "parting": ["Ru–N 2.20 Å, order 0.29", "Si–H 3.72 Å, order 0.00"], "forming": ["Ru–H 1.60 Å, order 0.88", "Si–N 1.93 Å, order 0.64; summed over that group's 2 donor atoms, 1.31"], "other_bonds_between_the_two": ["N–Si 2.06 Å, order 0.56"], "charge_on_the_first_reactants_atoms_e": 0.4}, {"what": "an intermediate with both the old and the new bonds", "enthalpy_over_the_free_reactants_at_298_K_kJ_mol": {"ωB97M-V": -51.0, "PW6B95-D3(BJ)": -42.0, "PBE0-D3(BJ)": -44.3, "r²SCAN-D4": -32.4, "range": "18.6 kJ/mol, 44% of their mean size", "signs": "agree"}, "entropy_at_298_K_J_mol_K": -216.1, "parting": ["Ru–N 2.11 Å, order 0.42", "Si–H 1.62 Å, order 0.49"], "forming": ["Ru–H 1.65 Å, order 0.47", "Si–N 1.89 Å, order 0.79"], "other_bonds_between_the_two": ["Ru–Si 2.68 Å, order 0.39"], "charge_on_the_first_reactants_atoms_e": 0.32}, {"what": "the reactants' complex", "enthalpy_over_the_free_reactants_at_298_K_kJ_mol": {"ωB97M-V": -60.2, "PW6B95-D3(BJ)": -49.8, "PBE0-D3(BJ)": -47.9, "r²SCAN-D4": -39.7, "range": "20.5 kJ/mol, 41% of their mean size", "signs": "agree"}, "entropy_at_298_K_J_mol_K": -207.0, "parting": ["Ru–N 2.19 Å, order 0.36", "Si–H 1.46 Å, order 0.96"], "forming": ["Ru–H 3.39 Å, order 0.00", "Si–N 1.77 Å, order 0.94; summed over that group's 2 donor atoms, 0.97"], "other_bonds_between_the_two": ["Ru–Cl 2.41 Å, order 0.70"], "charge_on_the_first_reactants_atoms_e": 0.3}]}], "rates": {"caution": "Some of these results are doubtful; see the notes after them.", "°C": [100, 200, 300, 400], "log10_rate_constant_cm3_per_molecule_and_s": {"ωB97M-V": [-21.0, -20.0, -19.4, -18.9], "PW6B95-D3(BJ)": [-21.1, -20.1, -19.4, -18.9], "PBE0-D3(BJ)": [-20.9, -20.0, -19.3, -18.8], "r²SCAN-D4": [-21.5, -20.4, -19.6, -19.1], "range": [0.6, 0.4, 0.3, 0.3]}, "ωB97M-V_log10_chance_per_collision": [-11.4, -10.5, -9.9, -9.4], "ωB97M-V_limited_at_300_°C_by": "a saddle", "ωB97M-V_tunnelling_factor_at_the_highest_saddle": [1.0, 1.0, 1.0, 1.0], "notes_on_the_results": {"caution": ["The other search's path has no rate, and may lie lower, so the real rate may be far higher than the one given."]}}, "doubts": ["Some of these results are doubtful; see the notes after them."], "notes_on_the_results": {"doubts": ["The other search's path has no rate, and may lie lower, so the real rate may be far higher than the one given."]}, "run_times": ["search over shapes, conformers and spins, with the learned potential OrbMol-v2 (35 atoms): 506 s on 16 vCPUs (AMD EPYC).", "ωB97X-D3(BJ) relaxations and vibrations, and single points in four functionals, in PySCF (35 atoms): 7,007 s on 32 vCPUs (AMD EPYC).", "search over shapes, conformers and spins, with the learned potential OrbMol-v2, 3 runs (5 to 21 atoms): 13 to 134 s each on 4 vCPUs (AMD EPYC, Intel Xeon).", "ωB97X-D3(BJ) relaxations and vibrations, and single points in four functionals, in PySCF (5 atoms): 66 s on 4 vCPUs (AMD EPYC).", "ωB97X-D3(BJ) relaxations and vibrations, and single points in four functionals, in PySCF (21 atoms): 1,867 s on 16 vCPUs (AMD EPYC).", "ωB97X-D3(BJ) relaxations and vibrations, and single points in four functionals, in PySCF (19 atoms): 1,528 s on 8 vCPUs (AMD EPYC).", "search for a reaction's path, with the learned potential OrbMol-v2, 2 runs (40 atoms): 3,567 to 5,002 s each on 16 vCPUs (AMD EPYC).", "ωB97X-D3(BJ) saddle search and vibrations, and single points in four functionals, in PySCF, 3 runs (40 atoms): 14,532 to 16,844 s each on 32 vCPUs (AMD EPYC, Intel Xeon).", "ωB97X-D3(BJ) relaxation of a complex, its vibrations, and single points in four functionals, in PySCF, 6 runs (40 atoms): 13,456 to 28,386 s each on 32 vCPUs (AMD EPYC, Intel Xeon).", "a saddle search in PySCF, with no result as it passed its time limit: 60,004 s on 32 vCPUs (AMD EPYC).", "a saddle search in PySCF, with no result as it passed its time limit: 60,004 s on 60 vCPUs (Intel Xeon).", "ωB97X-V relaxations and vibrations, and single points in four functionals, in PySCF (21 atoms): 2,650 s on 32 vCPUs (AMD EPYC)."]}